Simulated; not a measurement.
{"material": "I4/mmm BaO₂(001) on Fdd2 Ag₂O₃(010)", "family": "junctions of semiconductors and insulators", "design": {"substrate": "Ag2O3", "film": "BaO2", "fit": 1}, "method": "One abrupt interface between two stoichiometric slabs in vacuum, at 0 K, with the film strained to the substrate. Indices are on the axes of each space group's standard setting. Each crystal was relaxed beforehand in r²SCAN+rVV10 in VASP. The learned potential PET-MAD ranked its faces and endings, and with D3 chose the arrangement, and but for magnetic metals and some other magnets set the film's thinning and inner displacements and each slab's far face, which DFT holds as they are. r²SCAN+rVV10 in our DFT code (PAW, 480 eV, dipole correction) relaxed up to 6 Å on each side of the interface, and the same atoms of each slab alone, for up to three pairs of endings. The values are those of the pair with the highest work of separation less the cost of its two cuts, which is the potential's less what the bare slabs gain in DFT. Band edges are those of the unstrained bulk crystals in HSE06, plus any spin–orbit shift from r²SCAN in VASP, lined up by the atoms' potentials in each slab's middle, and followed to the interface along any field there.", "check_against_measurements": {"summary": "The valence offsets were compared with published measurements on 103 pairs, whatever face was measured, and the conduction offsets on 40, many of them derived from measured gaps. They were 0.91 and 0.93 eV off (root mean square). Half of the valence offsets were within 0.38 eV, but 19 missed by over 1 eV, and the worst by 3.9 eV. Sorted afterwards, those with a face that is said to be made neutral by a partly filled plane, or with a warning of a field, did no better than predicting no change, and those with a gap of over 6 eV were about 1.2 eV off. The work and the dipole are unchecked. About a fifth of the library was added after this comparison: most of its magnets, ordered alloys and semimetals, every crystal of over 24 atoms, and those with Pr, Nd or a noble gas.", "properties": {"valence offset": {"bar": "missed, with a mean error in a change of 0.92 eV, against a bar of 0.35 and 1.76 for predicting no change", "least_change_taken_as_resolved": "0.95 eV"}, "conduction offset": {"bar": "missed, with a mean error in a change of 0.70 eV, against a bar of 0.35 and 1.42 for predicting no change", "least_change_taken_as_resolved": "0.95 eV"}}}, "known_limit": "Our DFT code often warns that a k-mesh, which is shifted off Γ, lacks the crystal's symmetry. For 107 bulk crystals with that warning, the HSE06 gaps were within 0.1 eV of VASP's. Its effect on the slabs is untested.", "warnings": ["Nothing tests how far the two crystals would react in time, or whether this interface could be grown. Other faces, endings or oxygen contents can give very different values."], "caution": "Some of these results are doubtful; see the notes after them.", "substrate": {"formula": "Ag2O3", "space_group": "Fdd2", "lattice_lengths_A": [10.478, 12.9, 3.621], "face": "(010)", "cells_in_the_ending": 1, "outer_planes_before_relaxing": "O, Ag at 0.5 Å, O at 1.1 Å, Ag at 1.7 Å", "on_the_relaxed_bare_face": "each element's outermost atom lies at a depth of 0.0 Å for O and 0.5 Å for Ag", "hse06_gap_eV": 1.7, "r2scan_rvv10_gap_without_spin_orbit_coupling_eV": 0.71, "spin_orbit_coupling_included": true, "bare_ionisation_energy_eV": 7.61, "bare_electron_affinity_eV": 5.91}, "film": {"formula": "BaO2", "space_group": "I4/mmm", "lattice_lengths_A": [3.79, 3.79, 6.813], "face": "(001)", "cells_in_the_ending": 1, "outer_planes_before_relaxing": "O, Ba at 0.7 Å, O at 1.5 Å", "on_the_relaxed_bare_face": "each element's outermost atom lies at a depth of 0.0 Å for O and 0.8 Å for Ba", "note": "The lattice lengths are the unstrained crystal's, and the bare levels the strained film's.", "hse06_gap_eV": 3.86, "r2scan_rvv10_gap_without_spin_orbit_coupling_eV": 2.68, "spin_orbit_coupling_included": true, "bare_ionisation_energy_eV": 5.53, "bare_electron_affinity_eV": 1.67}, "fit": "4 cells of BaO₂(001) on 3 of Ag₂O₃(010), with [010] along [103], in 56.9 Å² and 177 atoms; the film is strained by +1.3% and −2.3% in the plane and +0.5% along its normal", "values": {"valence_offset_eV": 0.37, "conduction_offset_eV": 2.52, "work_of_separation_J_per_m2": 0.87, "shortest_distance_across_A": 2.48, "interface_dipole_eV": -1.71, "alignment": "staggered (type II), with the lower conduction edge in Ag₂O₃ and the higher valence edge in BaO₂"}, "standard_errors": {}, "definitions": {"valence_offset_eV": "The film's valence edge less the substrate's.", "conduction_offset_eV": "The film's conduction edge less the substrate's.", "work_of_separation_J_per_m2": "The energy to part the interface into two relaxed slabs, with the film still strained.", "shortest_distance_across_A": "The shortest distance between an atom of the substrate and one of the film.", "interface_dipole_eV": "How far joining raises the film's levels against the substrate's, from where a common vacuum level puts them."}, "search": ["the learned potential PET-MAD, with D3's dispersion, relaxed 32 placings, and has a work of separation of 1.06 J/m² for this one", "Ag₂O₃ ends, before relaxing and in one cell of its face, in O, Ag at 0.5 Å, O at 1.1 Å, Ag at 1.7 Å", "BaO₂ ends, before relaxing and in one cell of its face, in O, Ba at 0.7 Å, O at 1.5 Å"], "other_endings": [], "bonding": "shortest distance across 2.48 Å (O–O, the film's atom first); contacts within 1.17 times their covalent radii and 0.7 Å of both atoms' shortest: Ba–O 10.5 per nm² at 2.60–3.01 Å, Ba–Ag 1.8 per nm² at 3.47 Å", "structure": {"cell_A": [[-5.431, -5.239, 0.0], [5.431, -5.239, 0.0], [0.0, 0.0, 56.0]], "symbols": "O Ag O Ag O O Ag O Ag O O Ag O Ag O O Ag O Ag O O Ag O Ag O O Ag O Ag O O Ag O Ag O O Ag O Ag O O Ag O Ag O O Ag O Ag O O Ag O Ag O O Ag O Ag O O Ag O Ag O O Ag O Ag O O Ag O Ag O O Ag O Ag O O Ag O Ag O O Ag O Ag O O Ag O Ag O O Ag O Ag O O Ag O Ag O O Ba O O Ba O O Ba O O Ba O O Ba O O Ba O O Ba O O Ba O O Ba O O Ba O O Ba O O Ba O O Ba O O Ba O O Ba O O Ba O O Ba O O Ba O O Ba O O Ba O O Ba O O Ba O O Ba O O Ba O", "substrate_atoms": 105, "positions_from_the_learned_potential_A": [[0.8, -2.61, 6.93], [-0.58, -1.3, 7.4], [-0.21, -5.21, 7.68], [0.99, -3.8, 8.5], [-1.24, -2.46, 9.08], [1.39, -5.06, 10.09], [3.62, -6.48, 10.57], [0.55, -2.62, 11.2], [-1.83, -4.02, 11.78], [3.21, -5.42, 12.24], [-1.32, -2.8, 13.34], [2.72, -6.62, 13.8], [1.47, -5.24, 14.4], [-0.9, -3.86, 15.01], [0.49, -2.44, 15.47], [-0.41, -5.06, 16.57], [0.0, -1.24, 17.03], [-1.25, -2.62, 17.63], [0.0, -4.0, 18.23], [5.02, -5.42, 18.69], [0.49, -2.8, 19.79], [-0.9, -1.38, 20.25], [-0.34, -5.24, 20.85], [0.91, -3.86, 21.46], [-1.32, -2.44, 21.92], [1.4, -5.06, 23.02], [3.61, -6.47, 23.5], [0.56, -2.62, 24.07], [-1.82, -3.99, 24.7], [3.19, -5.45, 25.21], [-1.3, -2.78, 26.22], [2.76, -6.67, 26.84], [1.55, -5.29, 27.69], [-0.46, -3.91, 27.81], [1.0, -2.61, 28.26], [-1.01, -7.85, 6.93], [-2.39, -6.54, 7.4], [3.41, -5.21, 7.68], [-0.82, -9.04, 8.5], [2.38, -2.46, 9.08], [5.01, -5.06, 10.09], [-3.62, -6.48, 10.57], [-1.26, -7.86, 11.2], [1.79, -4.02, 11.78], [-4.03, -5.42, 12.24], [2.3, -2.8, 13.34], [0.91, -1.38, 13.8], [5.09, -5.24, 14.4], [2.72, -3.86, 15.01], [-1.32, -7.68, 15.47], [3.21, -5.06, 16.57], [-1.81, -6.47, 17.03], [2.37, -2.62, 17.63], [3.63, -4.0, 18.23], [-2.22, -5.42, 18.69], [-1.32, -8.04, 19.79], [-2.71, -6.62, 20.25], [3.28, -5.24, 20.85], [-0.9, -9.09, 21.46], [2.3, -2.44, 21.92], [5.02, -5.06, 23.02], [-3.64, -6.46, 23.46], [-1.27, -7.85, 24.05], [1.83, -4.0, 24.67], [-4.02, -5.39, 25.14], [2.45, -2.78, 26.1], [1.08, -1.44, 26.69], [-0.09, -0.11, 27.63], [3.04, -3.96, 27.89], [-1.02, -7.82, 28.41], [2.61, -7.85, 6.93], [1.23, -6.54, 7.4], [-3.83, -5.21, 7.68], [-2.63, -3.8, 8.5], [0.57, -7.7, 9.08], [-2.23, -5.06, 10.09], [-0.0, -6.48, 10.57], [2.36, -7.86, 11.2], [-0.02, -9.26, 11.78], [-0.41, -5.42, 12.24], [0.49, -8.04, 13.34], [-0.9, -6.62, 13.8], [-2.15, -5.24, 14.4], [0.91, -9.09, 15.01], [2.3, -7.68, 15.47], [-4.03, -5.06, 16.57], [1.81, -6.47, 17.03], [0.56, -7.86, 17.63], [-3.62, -4.0, 18.23], [1.4, -5.42, 18.69], [2.3, -8.04, 19.79], [0.91, -6.62, 20.25], [-3.96, -5.24, 20.85], [-2.71, -3.86, 21.46], [0.49, -7.68, 21.92], [-2.22, -5.06, 23.02], [-0.02, -6.46, 23.48], [2.35, -7.85, 24.08], [-0.01, -9.22, 24.68], [-0.43, -5.42, 25.19], [0.51, -8.04, 26.2], [-0.87, -6.67, 26.78], [-1.96, -5.22, 27.69], [-4.09, -3.96, 27.84], [2.55, -7.76, 28.5], [3.07, -3.58, 49.07], [0.35, -8.82, 48.31], [-2.36, -3.58, 47.57], [0.35, -8.81, 45.66], [-2.36, -3.57, 44.92], [0.36, -8.81, 44.18], [3.07, -3.57, 42.25], [0.36, -8.81, 41.51], [-2.36, -3.57, 40.76], [0.36, -8.81, 38.83], [-2.36, -3.57, 38.08], [0.36, -8.81, 37.33], [3.07, -3.57, 35.4], [0.36, -8.8, 34.57], [-2.36, -3.57, 33.93], [0.4, -8.23, 31.96], [-2.36, -3.58, 31.23], [0.37, -8.97, 30.71], [0.35, -6.2, 49.07], [3.07, -6.2, 48.31], [0.35, -0.96, 47.57], [3.07, -6.19, 45.66], [0.35, -0.95, 44.92], [3.07, -6.19, 44.18], [0.36, -6.19, 42.25], [3.07, -6.19, 41.51], [0.36, -0.95, 40.76], [3.07, -6.19, 38.83], [0.36, -0.95, 38.08], [3.07, -6.19, 37.33], [0.36, -6.19, 35.4], [3.09, -6.2, 34.58], [0.35, -0.96, 33.94], [3.65, -6.15, 31.97], [0.31, -1.02, 30.22], [3.04, -6.11, 30.66], [0.35, -0.96, 49.07], [-2.36, -6.2, 48.31], [0.35, -6.2, 47.57], [-2.36, -6.19, 45.66], [0.35, -6.19, 44.92], [-2.36, -6.19, 44.18], [0.36, -0.95, 42.25], [-2.36, -6.19, 41.51], [0.36, -6.19, 40.76], [-2.36, -6.19, 38.83], [0.36, -6.19, 38.08], [-2.36, -6.19, 37.33], [0.36, -0.95, 35.4], [-2.38, -6.19, 34.58], [0.34, -6.2, 33.94], [-2.95, -6.17, 31.96], [0.43, -6.32, 30.03], [-2.35, -6.18, 30.64], [-2.36, -3.58, 49.07], [0.35, -3.58, 48.31], [3.07, -3.58, 47.57], [0.35, -3.57, 45.66], [3.07, -3.57, 44.92], [0.36, -3.57, 44.18], [-2.36, -3.57, 42.25], [0.36, -3.57, 41.51], [3.07, -3.57, 40.76], [0.36, -3.57, 38.83], [3.07, -3.57, 38.08], [0.36, -3.57, 37.33], [-2.36, -3.57, 35.4], [0.35, -3.6, 34.55], [3.06, -3.57, 33.93], [0.3, -4.24, 31.9], [3.1, -3.52, 31.31], [0.34, -3.63, 30.59]], "relaxed_positions_A": [[0.8, -2.61, 6.93], [-0.58, -1.3, 7.4], [-0.21, -5.21, 7.68], [0.99, -3.8, 8.5], [-1.24, -2.46, 9.08], [1.39, -5.06, 10.09], [3.62, -6.48, 10.57], [0.55, -2.62, 11.2], [-1.83, -4.02, 11.78], [3.21, -5.42, 12.24], [-1.32, -2.8, 13.34], [2.72, -6.62, 13.8], [1.47, -5.24, 14.4], [-0.9, -3.86, 15.01], [0.49, -2.44, 15.47], [-0.41, -5.06, 16.57], [0.0, -1.24, 17.03], [-1.25, -2.62, 17.63], [0.0, -4.0, 18.23], [5.02, -5.42, 18.69], [0.49, -2.8, 19.79], [-0.9, -1.38, 20.25], [-0.34, -5.24, 20.85], [0.91, -3.86, 21.46], [-1.32, -2.44, 21.92], [1.4, -5.06, 23.02], [3.64, -6.48, 23.5], [0.59, -2.63, 24.06], [-1.78, -4.01, 24.68], [3.21, -5.45, 25.2], [-1.25, -2.8, 26.21], [2.81, -6.69, 26.8], [1.57, -5.31, 27.57], [-0.57, -3.86, 27.91], [0.94, -2.6, 28.27], [-1.01, -7.85, 6.93], [-2.39, -6.54, 7.4], [3.41, -5.21, 7.68], [-0.82, -9.04, 8.5], [2.38, -2.46, 9.08], [5.01, -5.06, 10.09], [-3.62, -6.48, 10.57], [-1.26, -7.86, 11.2], [1.79, -4.02, 11.78], [-4.03, -5.42, 12.24], [2.3, -2.8, 13.34], [0.91, -1.38, 13.8], [5.09, -5.24, 14.4], [2.72, -3.86, 15.01], [-1.32, -7.68, 15.47], [3.21, -5.06, 16.57], [-1.81, -6.47, 17.03], [2.37, -2.62, 17.63], [3.63, -4.0, 18.23], [-2.22, -5.42, 18.69], [-1.32, -8.04, 19.79], [-2.71, -6.62, 20.25], [3.28, -5.24, 20.85], [-0.9, -9.09, 21.46], [2.3, -2.44, 21.92], [5.02, -5.06, 23.02], [-3.61, -6.47, 23.48], [-1.23, -7.87, 24.04], [1.86, -4.0, 24.66], [-4.02, -5.41, 25.16], [2.46, -2.76, 26.09], [1.09, -1.44, 26.71], [-0.13, -0.11, 27.62], [3.02, -3.97, 27.86], [-1.03, -7.86, 28.36], [2.61, -7.85, 6.93], [1.23, -6.54, 7.4], [-3.83, -5.21, 7.68], [-2.63, -3.8, 8.5], [0.57, -7.7, 9.08], [-2.23, -5.06, 10.09], [-0.0, -6.48, 10.57], [2.36, -7.86, 11.2], [-0.02, -9.26, 11.78], [-0.41, -5.42, 12.24], [0.49, -8.04, 13.34], [-0.9, -6.62, 13.8], [-2.15, -5.24, 14.4], [0.91, -9.09, 15.01], [2.3, -7.68, 15.47], [-4.03, -5.06, 16.57], [1.81, -6.47, 17.03], [0.56, -7.86, 17.63], [-3.62, -4.0, 18.23], [1.4, -5.42, 18.69], [2.3, -8.04, 19.79], [0.91, -6.62, 20.25], [-3.96, -5.24, 20.85], [-2.71, -3.86, 21.46], [0.49, -7.68, 21.92], [-2.22, -5.06, 23.02], [0.01, -6.47, 23.49], [2.4, -7.87, 24.08], [0.03, -9.23, 24.66], [-0.43, -5.43, 25.19], [0.54, -8.02, 26.17], [-0.84, -6.67, 26.77], [-1.97, -5.25, 27.73], [-4.19, -3.93, 27.88], [2.52, -7.78, 28.46], [3.05, -3.57, 48.99], [0.34, -8.81, 48.23], [-2.38, -3.57, 47.49], [0.33, -8.8, 45.59], [-2.38, -3.57, 44.84], [0.34, -8.8, 44.11], [3.05, -3.57, 42.17], [0.34, -8.8, 41.43], [-2.38, -3.56, 40.68], [0.34, -8.8, 38.75], [-2.38, -3.56, 38.0], [0.34, -8.8, 37.26], [3.05, -3.57, 35.32], [0.35, -8.8, 34.54], [-2.36, -3.56, 33.85], [0.41, -8.23, 31.86], [-2.38, -3.57, 31.23], [0.35, -8.98, 30.63], [0.33, -6.19, 48.99], [3.05, -6.19, 48.23], [0.34, -0.95, 47.49], [3.05, -6.18, 45.59], [0.33, -0.95, 44.84], [3.06, -6.18, 44.11], [0.34, -6.18, 42.17], [3.06, -6.18, 41.43], [0.34, -0.95, 40.68], [3.05, -6.18, 38.75], [0.34, -0.94, 38.0], [3.06, -6.18, 37.26], [0.34, -6.18, 35.32], [3.05, -6.18, 34.56], [0.33, -0.95, 33.86], [3.62, -6.12, 31.89], [0.3, -1.03, 30.24], [3.03, -6.1, 30.58], [0.33, -0.95, 48.99], [-2.38, -6.19, 48.23], [0.34, -6.19, 47.49], [-2.38, -6.18, 45.59], [0.33, -6.19, 44.84], [-2.38, -6.18, 44.11], [0.34, -0.95, 42.17], [-2.38, -6.18, 41.43], [0.34, -6.18, 40.68], [-2.38, -6.18, 38.75], [0.34, -6.18, 38.0], [-2.38, -6.18, 37.26], [0.34, -0.95, 35.32], [-2.38, -6.18, 34.56], [0.34, -6.18, 33.86], [-2.94, -6.16, 31.88], [0.44, -6.34, 29.97], [-2.33, -6.15, 30.58], [-2.38, -3.57, 48.99], [0.34, -3.57, 48.23], [3.05, -3.57, 47.49], [0.33, -3.56, 45.59], [3.05, -3.57, 44.84], [0.34, -3.56, 44.11], [-2.38, -3.57, 42.17], [0.34, -3.56, 41.43], [3.06, -3.56, 40.68], [0.34, -3.57, 38.75], [3.06, -3.56, 38.0], [0.34, -3.56, 37.26], [-2.38, -3.57, 35.32], [0.33, -3.58, 34.54], [3.04, -3.56, 33.85], [0.25, -4.25, 31.73], [3.1, -3.5, 31.29], [0.34, -3.66, 30.43]], "largest_force_eV_per_A": 0.049}, "notes_on_the_results": {"warnings": ["The slab of BaO₂ carries a field, by which its levels are put 0.12 eV higher at the interface than in its middle. The values are less sure for that.", "The joined cell has next to no gap in r²SCAN, so the offsets depend on how the states there are filled."]}, "run_times": ["structure search with the learned potential PET-MAD and D3 (177 atoms): 269 s on 16 vCPUs (Intel Xeon).", "r²SCAN+rVV10 potentials and edges of a bulk crystal in our DFT code, 2 runs (3 to 10 atoms): 4 to 10 s each on 16 vCPUs (Intel Xeon).", "HSE06 band edges of a bulk crystal in our DFT code, 2 runs (3 to 10 atoms): 8 to 29 s each on 16 vCPUs (AMD EPYC, Intel Xeon).", "r²SCAN+rVV10 relaxation of a slab in our DFT code, 3 runs (72 to 177 atoms): 36 to 669 s each on 16 vCPUs (AMD EPYC, Intel Xeon).", "r²SCAN+rVV10 single point of a slab in our DFT code, 3 runs (72 to 177 atoms): 60 to 576 s each on 16 vCPUs (AMD EPYC, Intel Xeon)."]}